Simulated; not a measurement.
{"material": "Fm-3m Ir(110) on P4₃2₁2 Cu₂S(102)", "family": "metals on semiconductors and insulators", "design": {"substrate": "Cu2S", "film": "Ir", "fit": 1}, "method": "One abrupt interface between two stoichiometric slabs in vacuum, at 0 K, with the film strained to the substrate. Indices are on the axes of each space group's standard setting. Each crystal was relaxed beforehand in r²SCAN+rVV10 in VASP. The learned potential PET-MAD ranked its faces and endings, and with D3 chose the arrangement, and but for magnetic metals and some other magnets set the film's thinning and inner displacements and each slab's far face, which DFT holds as they are. r²SCAN+rVV10 in our DFT code (PAW, 480 eV, dipole correction) relaxed up to 6 Å on each side of the interface, and the same atoms of each slab alone, for up to three pairs of endings. The values are those of the pair with the highest work of separation less the cost of its two cuts, which is the potential's less what the bare slabs gain in DFT. Band edges are those of the unstrained bulk crystals in HSE06, plus any spin–orbit shift from r²SCAN in VASP, lined up by the atoms' potentials in each slab's middle, and followed to the interface along any field there.", "check_against_measurements": {"summary": "The barriers were compared with published measurements on 249 pairs, whatever face was measured and with a pair's two barriers related by its measured gap, and were 0.45 eV off for electrons and 0.53 for holes (root mean square), with the largest misses on wide gaps. Their differences between two substrates under one metal beat predicting none, though for electrons only narrowly without the gaps of over 5 eV, but those between two metals on one substrate didn't: they were 0.44 eV off against 0.38, though 70% of those measured at 0.2 eV or more had the right sign. The works were compared with those of 62 pairs, mostly from liquid drops on ceramics or glass and then raised by 28% (the median by which the solid metals' calculated surface energies exceed their liquids' measured surface tensions), and were 0.76 J/m² too high on average, most of all on nitrides, SiC and diamond, and their differences were worse than predicting none (1.04 against 0.54 J/m²). The dipole is unchecked. Where two metals' barriers were calculated to differ by 0.65 eV or more, the measured difference was typically a third of that, so a ranking of metals is the calculation's, and may not hold in real contacts. The 25 electron barriers that were calculated at 0.6 eV or less, with 1.5 eV or more for holes, were 0.5 eV too low on average. About a fifth of the library was added after this comparison: most of its magnets, ordered alloys and semimetals, every crystal of over 24 atoms, and those with Pr, Nd or a noble gas. Eleven electron barriers with those metals, seven of them Cr's, were then 0.77 eV off, or 0.43 without Cr on BN, which was 2.2 eV too low. Three more were stopped unfinished.", "properties": {"electron barrier": {"bar": "missed, with an error in a change of substrate of 0.63 eV, against a bar of 0.40 and 1.31 for predicting no change", "least_change_taken_as_resolved": "0.65 eV"}, "hole barrier": {"bar": "missed, with an error in a change of substrate of 0.80 eV, against a bar of 0.40 and 1.71 for predicting no change", "least_change_taken_as_resolved": "0.8 eV"}}, "failed": {"a barrier's change between two metals on one substrate": "an error of 0.44 eV, against a bar of 0.40 and 0.38 for predicting no change", "work of separation": "an error in a change of 1.04 J/m², against a bar of 0.45 and 0.54 for predicting no change"}}, "known_limit": "Against measurements of liquid metals on crystals with a gap, this method's works of separation did worse than predicting no change. They are those of ideal, clean faces, and can be many times the measured ones, above all on diamond, SiC and nitrides.", "warnings": ["Nothing tests how far the two crystals would react in time, or whether this interface could be grown. Other faces, endings or oxygen contents can give very different values."], "caution": "Some of these results are doubtful; see the notes after them.", "substrate": {"formula": "Cu2S", "space_group": "P4_32_12", "lattice_lengths_A": [3.968, 3.968, 11.116], "face": "(102)", "cells_in_the_ending": 1, "outer_planes_before_relaxing": "Cu₃, Cu₂S₄ at 1.1 Å, Cu₃ at 2.2 Å", "on_the_relaxed_bare_face": "each element's outermost atom lies at a depth of 0.0 Å for S and 0.2 Å for Cu", "hse06_gap_eV": 1.32, "r2scan_rvv10_gap_without_spin_orbit_coupling_eV": 0.51, "spin_orbit_coupling_included": true, "bare_ionisation_energy_eV": 5.58, "bare_electron_affinity_eV": 4.27}, "film": {"formula": "Ir", "space_group": "Fm-3m", "lattice_lengths_A": [3.833, 3.833, 3.833], "face": "(110)", "cells_in_the_ending": 1, "outer_planes_before_relaxing": "Ir, Ir at 1.4 Å, Ir at 2.7 Å", "note": "The lattice lengths are the unstrained crystal's, and the bare levels the strained film's.", "bare_work_function_eV": 5.0}, "fit": "5 cells of Ir(110) on 1 of Cu₂S(102), with [001] along [010], in 54.2 Å² and 129 atoms; the film is strained by +3.5% and +0.8% in the plane and −0.9% along its normal", "values": {"electron_barrier_eV": 0.6, "hole_barrier_eV": 0.71, "work_of_separation_J_per_m2": 3.08, "shortest_distance_across_A": 2.38, "interface_dipole_eV": 0.13}, "standard_errors": {"electron_barrier_eV": 0.2, "hole_barrier_eV": 0.2, "interface_dipole_eV": 0.2}, "definitions": {"electron_barrier_eV": "The substrate's conduction edge less the Fermi level.", "hole_barrier_eV": "The Fermi level less the substrate's valence edge.", "work_of_separation_J_per_m2": "The energy to part the interface into two relaxed slabs, with the film still strained.", "shortest_distance_across_A": "The shortest distance between an atom of the substrate and one of the film.", "interface_dipole_eV": "How far joining raises the film's levels against the substrate's, from where a common vacuum level puts them.", "standard_errors": "Rough allowances for tied endings, a field in a slab, charge in r²SCAN's bands or a semimetal's gap on the k-mesh. They aren't statistical, and leave out the method's own error."}, "search": ["the learned potential PET-MAD, with D3's dispersion, relaxed 32 placings, and has a work of separation of 2.99 J/m² for this one", "Cu₂S ends, before relaxing and in one cell of its face, in Cu₃, Cu₂S₄ at 1.1 Å, Cu₃ at 2.2 Å"], "other_endings": [], "bonding": "shortest distance across 2.38 Å (Ir–S, the film's atom first); contacts within 1.17 times their covalent radii and 0.7 Å of both atoms' shortest: Ir–S 7.4 per nm² at 2.38–2.64 Å, Ir–Cu 48.0 per nm² at 2.53–2.92 Å", "structure": {"cell_A": [[3.968, 0.0, 0.0], [0.0, 13.659, 0.0], [0.0, 0.0, 46.08]], "symbols": "Cu Cu Cu S S Cu Cu S S Cu Cu Cu Cu Cu Cu S S Cu Cu S S Cu Cu Cu Cu Cu Cu S S Cu Cu S S Cu Cu Cu Cu Cu Cu S S Cu Cu S S Cu Cu Cu Cu Cu Cu S S Cu Cu S S Cu Cu Cu Cu Cu Cu S S Cu Cu S S Cu Cu Cu Cu Cu Cu S S Cu Cu S S Cu Cu Cu Ir Ir Ir Ir Ir Ir Ir Ir Ir Ir Ir Ir Ir Ir Ir Ir Ir Ir Ir Ir Ir Ir Ir Ir Ir Ir Ir Ir Ir Ir Ir Ir Ir Ir Ir Ir Ir Ir Ir Ir Ir Ir Ir Ir Ir", "substrate_atoms": 84, "positions_from_the_learned_potential_A": [[1.91, 0.83, 6.85], [2.11, 7.95, 7.07], [3.94, 3.97, 7.46], [3.9, 13.42, 6.69], [1.58, 10.09, 6.94], [3.54, 11.16, 7.09], [1.98, 5.47, 7.49], [1.96, 3.07, 7.27], [3.94, 6.67, 7.09], [1.17, 12.66, 8.41], [0.18, 8.63, 8.43], [3.83, 1.24, 8.42], [1.45, 3.65, 9.53], [2.12, 10.28, 9.11], [0.12, 5.94, 9.28], [0.01, 2.07, 10.48], [2.02, 12.26, 10.41], [0.05, 13.42, 10.57], [1.52, 7.88, 10.52], [2.1, 5.65, 10.46], [3.56, 9.07, 10.55], [1.98, 1.76, 11.52], [0.65, 10.86, 11.53], [3.32, 4.04, 11.54], [1.33, 5.94, 12.6], [2.64, 12.78, 12.61], [3.96, 8.22, 12.62], [0.01, 4.43, 13.67], [1.97, 1.01, 13.67], [0.01, 2.15, 13.68], [1.99, 10.14, 13.69], [1.99, 7.86, 13.69], [3.96, 11.27, 13.69], [1.98, 4.06, 14.75], [0.65, 13.17, 14.76], [3.32, 6.34, 14.77], [1.33, 8.25, 15.83], [2.64, 1.43, 15.84], [3.96, 10.53, 15.85], [0.01, 6.74, 16.9], [1.97, 3.32, 16.9], [0.01, 4.46, 16.91], [1.99, 12.44, 16.92], [1.99, 10.16, 16.92], [3.96, 13.58, 16.92], [1.98, 6.37, 17.98], [0.65, 1.81, 17.99], [3.32, 8.65, 18.0], [1.33, 10.56, 19.06], [2.64, 3.73, 19.07], [3.96, 12.83, 19.08], [0.01, 9.04, 20.13], [1.97, 5.63, 20.13], [0.01, 6.76, 20.14], [1.99, 1.09, 20.15], [1.99, 12.47, 20.15], [3.96, 2.22, 20.15], [1.98, 8.68, 21.21], [0.65, 4.12, 21.22], [3.32, 10.95, 21.23], [1.33, 12.86, 22.29], [2.64, 6.04, 22.3], [3.96, 1.48, 22.31], [0.18, 11.19, 23.32], [1.5, 7.78, 23.27], [3.44, 8.94, 23.29], [1.91, 3.44, 23.66], [1.98, 1.16, 23.28], [3.89, 4.48, 23.39], [2.16, 10.97, 24.29], [3.92, 5.95, 25.06], [3.36, 13.17, 24.05], [0.76, 1.59, 25.11], [1.75, 8.67, 25.33], [0.74, 3.58, 27.5], [3.33, 0.17, 26.26], [2.09, 10.74, 26.51], [0.69, 12.14, 27.5], [0.98, 6.29, 27.53], [2.49, 4.67, 26.46], [3.63, 7.75, 26.37], [0.94, 1.11, 27.59], [0.87, 9.21, 27.61], [2.74, 2.43, 26.32], [2.86, 7.82, 39.39], [0.88, 9.18, 38.25], [2.86, 7.82, 36.84], [0.87, 9.18, 35.48], [2.86, 7.82, 34.17], [0.87, 9.18, 32.83], [2.87, 7.82, 31.4], [0.89, 9.18, 30.13], [2.91, 7.78, 28.76], [2.86, 10.55, 39.39], [0.88, 11.91, 38.25], [2.86, 10.55, 36.84], [0.87, 11.91, 35.48], [2.86, 10.55, 34.17], [0.87, 11.9, 32.83], [2.85, 10.54, 31.42], [0.86, 11.92, 30.11], [2.87, 10.58, 28.8], [2.86, 13.28, 39.39], [0.88, 0.99, 38.25], [2.86, 13.28, 36.84], [0.87, 0.99, 35.48], [2.86, 13.28, 34.17], [0.87, 0.98, 32.84], [2.85, 13.27, 31.44], [0.86, 1.0, 30.16], [2.84, 13.32, 28.86], [2.86, 2.35, 39.39], [0.88, 3.72, 38.25], [2.86, 2.35, 36.84], [0.87, 3.72, 35.48], [2.86, 2.35, 34.17], [0.87, 3.73, 32.84], [2.85, 2.36, 31.5], [0.86, 3.71, 30.15], [2.83, 2.35, 28.92], [2.86, 5.09, 39.39], [0.88, 6.45, 38.25], [2.86, 5.08, 36.84], [0.87, 6.45, 35.48], [2.86, 5.08, 34.17], [0.88, 6.46, 32.83], [2.86, 5.1, 31.44], [0.89, 6.44, 30.12], [2.87, 5.05, 28.82]], "relaxed_positions_A": [[1.91, 0.83, 6.85], [2.11, 7.95, 7.07], [3.94, 3.97, 7.46], [3.9, 13.42, 6.69], [1.58, 10.09, 6.94], [3.54, 11.16, 7.09], [1.98, 5.47, 7.49], [1.96, 3.07, 7.27], [3.94, 6.67, 7.09], [1.17, 12.66, 8.41], [0.18, 8.63, 8.43], [3.83, 1.24, 8.42], [1.45, 3.65, 9.53], [2.12, 10.28, 9.11], [0.12, 5.94, 9.28], [0.01, 2.07, 10.48], [2.02, 12.26, 10.41], [0.05, 13.42, 10.57], [1.52, 7.88, 10.52], [2.1, 5.65, 10.46], [3.56, 9.07, 10.55], [1.98, 1.76, 11.52], [0.65, 10.86, 11.53], [3.32, 4.04, 11.54], [1.33, 5.94, 12.6], [2.64, 12.78, 12.61], [3.96, 8.22, 12.62], [0.01, 4.43, 13.67], [1.97, 1.01, 13.67], [0.01, 2.15, 13.68], [1.99, 10.14, 13.69], [1.99, 7.86, 13.69], [3.96, 11.27, 13.69], [1.98, 4.06, 14.75], [0.65, 13.17, 14.76], [3.32, 6.34, 14.77], [1.33, 8.25, 15.83], [2.64, 1.43, 15.84], [3.96, 10.53, 15.85], [0.01, 6.74, 16.9], [1.97, 3.32, 16.9], [0.01, 4.46, 16.91], [1.99, 12.44, 16.92], [1.99, 10.16, 16.92], [3.96, 13.58, 16.92], [1.98, 6.37, 17.98], [0.65, 1.81, 17.99], [3.32, 8.65, 18.0], [1.33, 10.56, 19.06], [2.64, 3.73, 19.07], [3.96, 12.83, 19.08], [0.01, 9.04, 20.13], [1.97, 5.63, 20.13], [0.01, 6.76, 20.14], [1.99, 1.09, 20.15], [1.99, 12.47, 20.15], [3.96, 2.22, 20.15], [1.98, 8.68, 21.21], [0.65, 4.12, 21.22], [3.32, 10.95, 21.23], [1.33, 12.86, 22.29], [2.64, 6.04, 22.3], [3.96, 1.48, 22.31], [0.19, 11.19, 23.33], [1.51, 7.78, 23.28], [3.45, 8.93, 23.29], [1.88, 3.44, 23.67], [1.97, 1.17, 23.28], [3.87, 4.48, 23.41], [2.17, 10.94, 24.31], [4.02, 5.91, 25.13], [3.34, 13.16, 24.02], [0.87, 1.43, 25.18], [1.76, 8.66, 25.35], [0.78, 3.57, 27.54], [3.33, 0.1, 26.28], [2.1, 10.7, 26.54], [0.73, 12.13, 27.55], [0.98, 6.27, 27.59], [2.54, 4.62, 26.49], [3.63, 7.72, 26.41], [0.92, 1.1, 27.63], [0.86, 9.2, 27.62], [2.81, 2.39, 26.35], [2.87, 7.82, 39.39], [0.88, 9.18, 38.25], [2.86, 7.82, 36.84], [0.88, 9.18, 35.48], [2.86, 7.82, 34.17], [0.88, 9.18, 32.83], [2.87, 7.82, 31.41], [0.89, 9.18, 30.16], [2.91, 7.77, 28.76], [2.87, 10.55, 39.39], [0.88, 11.91, 38.25], [2.86, 10.55, 36.84], [0.88, 11.91, 35.48], [2.86, 10.55, 34.17], [0.87, 11.91, 32.84], [2.86, 10.54, 31.42], [0.87, 11.91, 30.15], [2.87, 10.58, 28.79], [2.87, 13.28, 39.39], [0.88, 0.99, 38.25], [2.86, 13.28, 36.84], [0.88, 0.99, 35.48], [2.86, 13.28, 34.17], [0.88, 0.98, 32.85], [2.86, 13.27, 31.45], [0.86, 0.99, 30.19], [2.86, 13.33, 28.84], [2.87, 2.35, 39.39], [0.88, 3.72, 38.25], [2.86, 2.35, 36.84], [0.88, 3.72, 35.48], [2.86, 2.35, 34.17], [0.87, 3.73, 32.85], [2.86, 2.36, 31.52], [0.87, 3.72, 30.18], [2.84, 2.35, 28.93], [2.87, 5.09, 39.39], [0.88, 6.45, 38.25], [2.86, 5.08, 36.84], [0.88, 6.45, 35.48], [2.86, 5.08, 34.17], [0.89, 6.45, 32.84], [2.86, 5.09, 31.46], [0.89, 6.44, 30.16], [2.86, 5.02, 28.83]], "largest_force_eV_per_A": 0.029}, "notes_on_the_results": {"warnings": ["The Fermi level has reached r²SCAN's own valence band, whose carriers hold it back, so the barriers are less sure. The edges are read just behind the relaxed atoms.", "The joined cell has rearranged, moving an atom of Cu in Cu₂S by 2.2 Å, and another search could end elsewhere.", "Alone, the slab of Cu₂S has rearranged, moving an atom of Cu by 1.3 Å. Its bare levels are that slab's, and the work is measured against it."]}, "run_times": ["structure search with the learned potential PET-MAD and D3 (129 atoms): 288 s on 16 vCPUs (Intel Xeon).", "r²SCAN+rVV10 potentials and edges of a bulk crystal in our DFT code (12 atoms): 11 s on 16 vCPUs (Intel Xeon).", "HSE06 band edges of a bulk crystal in our DFT code (12 atoms): 13 s on 16 vCPUs (AMD EPYC).", "r²SCAN+rVV10 relaxation of a slab in our DFT code, 3 runs (45 to 129 atoms): 63 to 1,087 s each on 16 vCPUs (AMD EPYC).", "r²SCAN+rVV10 single point of a slab in our DFT code (129 atoms): 446 s on 60 vCPUs (AMD EPYC).", "r²SCAN+rVV10 single point of a slab in our DFT code, 2 runs (45 to 84 atoms): 83 to 221 s each on 16 vCPUs (AMD EPYC)."]}